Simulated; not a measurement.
{"material": "P4/mbm Hf₃Si₂(100) on I-42d CuAlS₂(101)", "family": "metals on semiconductors and insulators", "design": {"substrate": "CuAlS2", "film": "Hf3Si2", "fit": 1}, "method": "One abrupt interface between two stoichiometric slabs in vacuum, at 0 K, with the film strained to the substrate. Indices are on the axes of each space group's standard setting. Each crystal was relaxed beforehand in r²SCAN+rVV10 in VASP. The learned potential PET-MAD ranked its faces and endings, and with D3 chose the arrangement, and but for magnetic metals and some other magnets set the film's thinning and inner displacements and each slab's far face, which DFT holds as they are. r²SCAN+rVV10 in our DFT code (PAW, 480 eV, dipole correction) relaxed up to 6 Å on each side of the interface, and the same atoms of each slab alone, for up to three pairs of endings. The values are those of the pair with the highest work of separation less the cost of its two cuts, which is the potential's less what the bare slabs gain in DFT. Band edges are those of the unstrained bulk crystals in HSE06, plus any spin–orbit shift from r²SCAN in VASP, lined up by the atoms' potentials in each slab's middle, and followed to the interface along any field there.", "check_against_measurements": {"summary": "The barriers were compared with published measurements on 249 pairs, whatever face was measured and with a pair's two barriers related by its measured gap, and were 0.45 eV off for electrons and 0.53 for holes (root mean square), with the largest misses on wide gaps. Their differences between two substrates under one metal beat predicting none, though for electrons only narrowly without the gaps of over 5 eV, but those between two metals on one substrate didn't: they were 0.44 eV off against 0.38, though 70% of those measured at 0.2 eV or more had the right sign. The works were compared with those of 62 pairs, mostly from liquid drops on ceramics or glass and then raised by 28% (the median by which the solid metals' calculated surface energies exceed their liquids' measured surface tensions), and were 0.76 J/m² too high on average, most of all on nitrides, SiC and diamond, and their differences were worse than predicting none (1.04 against 0.54 J/m²). The dipole is unchecked. Where two metals' barriers were calculated to differ by 0.65 eV or more, the measured difference was typically a third of that, so a ranking of metals is the calculation's, and may not hold in real contacts. The 25 electron barriers that were calculated at 0.6 eV or less, with 1.5 eV or more for holes, were 0.5 eV too low on average. About a fifth of the library was added after this comparison: most of its magnets, ordered alloys and semimetals, every crystal of over 24 atoms, and those with Pr, Nd or a noble gas. Eleven electron barriers with those metals, seven of them Cr's, were then 0.77 eV off, or 0.43 without Cr on BN, which was 2.2 eV too low. Three more were stopped unfinished.", "properties": {"electron barrier": {"bar": "missed, with an error in a change of substrate of 0.63 eV, against a bar of 0.40 and 1.31 for predicting no change", "least_change_taken_as_resolved": "0.65 eV"}, "hole barrier": {"bar": "missed, with an error in a change of substrate of 0.80 eV, against a bar of 0.40 and 1.71 for predicting no change", "least_change_taken_as_resolved": "0.8 eV"}}, "failed": {"a barrier's change between two metals on one substrate": "an error of 0.44 eV, against a bar of 0.40 and 0.38 for predicting no change", "work of separation": "an error in a change of 1.04 J/m², against a bar of 0.45 and 0.54 for predicting no change"}}, "known_limit": "Against measurements of liquid metals on crystals with a gap, this method's works of separation did worse than predicting no change. They are those of ideal, clean faces, and can be many times the measured ones, above all on diamond, SiC and nitrides. Our DFT code often warns that a k-mesh, which is shifted off Γ, lacks the crystal's symmetry. For 107 bulk crystals with that warning, the HSE06 gaps were within 0.1 eV of VASP's. Its effect on the slabs is untested.", "warnings": ["Nothing tests how far the two crystals would react in time, or whether this interface could be grown. Other faces, endings or oxygen contents can give very different values."], "caution": "Some of these results are doubtful; see the notes after them.", "substrate": {"formula": "CuAlS2", "space_group": "I-42d", "lattice_lengths_A": [5.277, 5.277, 10.446], "face": "(101)", "cells_in_the_ending": 1, "outer_planes_before_relaxing": "Cu, S at 0.6 Å, Cu at 1.2 Å, S at 1.8 Å", "on_the_relaxed_bare_face": "each element's outermost atom lies at a depth of 0.0 Å for S, 0.5 Å for Cu and 1.9 Å for Al", "hse06_gap_eV": 3.14, "r2scan_rvv10_gap_without_spin_orbit_coupling_eV": 2.24, "spin_orbit_coupling_included": true, "bare_ionisation_energy_eV": 6.24, "bare_electron_affinity_eV": 3.11}, "film": {"formula": "Hf3Si2", "space_group": "P4/mbm", "lattice_lengths_A": [6.986, 6.986, 3.644], "face": "(100)", "cells_in_the_ending": 1, "outer_planes_before_relaxing": "Hf, Si at 0.9 Å, Hf at 1.2 Å, Hf at 2.3 Å", "on_the_relaxed_bare_face": "each element's outermost atom lies at a depth of 0.0 Å for Hf and 0.7 Å for Si", "note": "The lattice lengths are the unstrained crystal's, and the bare levels the strained film's.", "bare_work_function_eV": 3.46}, "fit": "5 cells of Hf₃Si₂(100) on 4 of CuAlS₂(101), with [01-2] along [1-3-1], in 123.5 Å² and 228 atoms; the film is strained by +0.0% and −2.9% in the plane and +1.1% along its normal", "values": {"electron_barrier_eV": 1.33, "hole_barrier_eV": 1.8, "work_of_separation_J_per_m2": 2.33, "shortest_distance_across_A": 2.31, "interface_dipole_eV": -0.98}, "standard_errors": {}, "definitions": {"electron_barrier_eV": "The substrate's conduction edge less the Fermi level.", "hole_barrier_eV": "The Fermi level less the substrate's valence edge.", "work_of_separation_J_per_m2": "The energy to part the interface into two relaxed slabs, with the film still strained.", "shortest_distance_across_A": "The shortest distance between an atom of the substrate and one of the film.", "interface_dipole_eV": "How far joining raises the film's levels against the substrate's, from where a common vacuum level puts them."}, "search": ["the learned potential PET-MAD, with D3's dispersion, relaxed 96 placings of 6 pairs of endings, and has a work of separation of 2.44 J/m² for this one", "CuAlS₂ ends, before relaxing and in one cell of its face, in Cu, S at 0.6 Å, Cu at 1.2 Å, S at 1.8 Å", "Hf₃Si₂ ends, before relaxing and in one cell of its face, in Hf, Si at 0.9 Å, Hf at 1.2 Å, Hf at 2.3 Å"], "other_endings": ["in the same DFT with Hf₃Si₂ ending in Hf, Si at 0.3 Å, Hf at 1.2 Å, Si at 2.1 Å, which ranks 0.31 J/m² behind: electron barrier 1.55 eV, hole barrier 1.59 eV, dipole −0.79 eV and work of separation 2.19 J/m², with a bare work function of 3.87 eV for Hf₃Si₂ and Si–Cu nearest across (its joined cell's furthest atom, of Cu, moved 1.84 Å; less sure, for a rearranged joined cell and the start of a reaction or of mixing)", "in the same DFT with CuAlS₂ ending in S, Al at 0.6 Å, S at 1.1 Å, Al at 1.7 Å, which ranks 0.54 J/m² behind: electron barrier 1.37 eV, hole barrier 1.77 eV, dipole −1.28 eV and work of separation 1.78 J/m², with a bare ionisation energy of 6.51 eV for CuAlS₂ and Hf–S nearest across (its joined cell's furthest atom, of Al, moved 2.07 Å; less sure, for a rearranged joined cell and the start of a reaction or of mixing)"], "bonding": "shortest distance across 2.31 Å (Si–Cu, the film's atom first); contacts within 1.17 times their covalent radii and 0.7 Å of both atoms' shortest: Si–Cu 7.3 per nm² at 2.31–2.43 Å, Hf–S 9.7 per nm² at 2.43–3.13 Å, Hf–Cu 17.8 per nm² at 2.49–2.99 Å", "structure": {"cell_A": [[7.916, 5.852, 0.0], [-5.277, 11.704, 0.0], [0.0, 0.0, 46.08]], "symbols": "S Al S Al S Cu S Cu S Al S Al S Cu S Cu S Al S Al S Cu S Cu S Al S Al S Cu S Cu S Al S Al S Cu S Cu S Al S Al S Cu S Cu S Al S Al S Cu S Cu S Al S Al S Cu S Cu S Al S Al S Cu S Cu S Al S Al S Cu S Cu S Al S Al S Cu S Cu S Al S Al S Cu S Cu S Al S Al S Cu S Cu S Al S Al S Cu S Cu S Al S Al S Cu S Cu S Al S Al S Cu S Cu Si Hf Hf Si Hf Si Hf Hf Si Hf Si Hf Hf Si Hf Si Hf Hf Si Hf Si Hf Hf Si Hf Si Hf Hf Si Hf Si Hf Hf Si Hf Si Hf Hf Si Hf Si Hf Hf Si Hf Si Hf Hf Si Hf Si Hf Hf Si Hf Si Hf Hf Si Hf Si Hf Hf Si Hf Si Hf Hf Si Hf Si Hf Hf Si Hf Si Hf Hf Si Hf Si Hf Hf Si Hf Si Hf Hf Si Hf Si Hf Hf Si Hf Si Hf Hf Si Hf", "substrate_atoms": 128, "positions_from_the_learned_potential_A": [[-1.31, 7.48, 7.01], [-0.41, 9.06, 8.16], [3.95, 11.03, 7.94], [2.65, 6.82, 8.64], [1.41, 8.64, 9.35], [2.8, 10.43, 9.81], [-1.35, 6.27, 10.46], [-0.04, 8.06, 11.01], [3.97, 9.86, 11.69], [-0.0, 11.61, 12.23], [1.35, 7.52, 12.82], [2.64, 9.28, 13.41], [1.32, 11.02, 13.97], [-0.0, 6.94, 14.59], [3.92, 8.71, 15.18], [-0.0, 10.47, 15.77], [1.32, 6.39, 16.39], [2.64, 8.13, 16.94], [1.35, 9.89, 17.53], [2.64, 11.66, 18.12], [-1.32, 7.55, 18.68], [-0.0, 9.32, 19.3], [3.91, 11.04, 19.92], [2.75, 6.98, 20.56], [1.34, 8.74, 21.13], [2.66, 10.48, 21.71], [-1.26, 6.42, 22.23], [-0.1, 8.3, 22.79], [3.98, 9.79, 23.48], [-0.91, 5.85, 24.43], [0.54, 7.77, 24.91], [3.05, 8.76, 25.39], [1.33, 13.33, 7.01], [2.22, 14.91, 8.16], [-1.33, 11.03, 7.94], [-2.63, 6.82, 8.64], [-3.87, 8.64, 9.35], [-2.48, 10.43, 9.81], [1.29, 12.12, 10.46], [2.6, 13.91, 11.01], [-1.31, 9.86, 11.69], [2.64, 17.46, 12.23], [3.99, 13.37, 12.82], [-2.64, 9.28, 13.41], [-3.96, 11.02, 13.97], [2.64, 12.8, 14.59], [-1.35, 8.71, 15.18], [2.64, 16.32, 15.77], [3.96, 12.24, 16.39], [-2.64, 8.13, 16.94], [-3.92, 9.89, 17.53], [-2.64, 11.66, 18.12], [1.32, 13.4, 18.68], [2.64, 15.18, 19.3], [-1.39, 11.08, 19.97], [-2.62, 6.91, 20.42], [-3.87, 8.72, 20.95], [-2.77, 10.55, 21.72], [1.36, 12.11, 22.46], [2.67, 13.95, 22.6], [-1.5, 9.92, 23.53], [1.26, 11.19, 25.0], [3.85, 13.62, 24.44], [-4.06, 9.92, 25.48], [1.33, 1.63, 7.01], [2.22, 3.2, 8.16], [6.58, 5.18, 7.94], [0.01, 12.68, 8.64], [-1.23, 14.49, 9.35], [5.43, 4.57, 9.81], [-3.99, 12.12, 10.46], [2.6, 2.21, 11.01], [1.33, 15.71, 11.69], [2.64, 5.75, 12.23], [-1.28, 13.37, 12.82], [-0.0, 15.13, 13.41], [3.96, 5.17, 13.97], [-2.64, 12.8, 14.59], [1.28, 14.56, 15.18], [2.64, 4.61, 15.77], [-1.32, 12.24, 16.39], [-0.0, 13.99, 16.94], [3.99, 4.04, 17.53], [5.28, 5.8, 18.12], [1.32, 1.7, 18.68], [2.64, 3.47, 19.3], [6.59, 5.27, 19.82], [0.11, 12.73, 20.55], [-1.27, 14.55, 20.95], [5.2, 4.68, 21.47], [-4.07, 12.29, 22.4], [2.64, 2.32, 22.66], [1.54, 15.83, 22.86], [0.22, 0.36, 24.72], [-1.18, 13.26, 24.13], [1.12, 16.06, 24.92], [3.97, 7.48, 7.01], [4.86, 9.06, 8.16], [1.31, 5.18, 7.94], [0.01, 0.97, 8.64], [-1.23, 2.79, 9.35], [0.16, 4.57, 9.81], [3.93, 6.27, 10.46], [5.24, 8.06, 11.01], [1.33, 4.0, 11.69], [5.28, 11.61, 12.23], [6.63, 7.52, 12.82], [-0.0, 3.42, 13.41], [-1.32, 5.17, 13.97], [5.28, 6.94, 14.59], [1.28, 2.85, 15.18], [5.28, 10.47, 15.77], [6.6, 6.39, 16.39], [-0.0, 2.28, 16.94], [-1.28, 4.04, 17.53], [-0.0, 5.8, 18.12], [3.96, 7.55, 18.68], [5.28, 9.32, 19.3], [1.35, 5.28, 19.85], [0.05, 1.13, 20.5], [-1.23, 2.97, 21.03], [0.09, 4.72, 21.61], [4.05, 6.39, 22.38], [5.34, 8.18, 22.69], [1.58, 4.23, 23.25], [2.57, 5.1, 25.45], [6.58, 7.96, 24.61], [0.28, 3.81, 25.07], [7.6, 6.17, 39.07], [1.81, 1.77, 38.67], [6.41, 8.18, 37.73], [-2.25, 11.47, 37.36], [-4.83, 11.9, 36.44], [5.78, 6.48, 35.63], [-2.33, 13.27, 35.26], [-0.5, 2.15, 34.17], [-3.99, 11.74, 33.83], [4.93, 6.63, 32.96], [7.52, 6.2, 32.09], [1.9, 1.75, 31.74], [6.39, 8.2, 30.64], [-2.25, 11.44, 30.32], [-4.82, 11.92, 29.46], [5.76, 6.49, 28.58], [-2.29, 13.24, 28.29], [-0.51, 2.13, 27.2], [-3.98, 11.84, 26.8], [4.95, 6.45, 25.93], [0.21, 3.83, 39.07], [2.34, 5.28, 38.67], [-0.98, 5.84, 37.73], [3.55, 3.28, 37.36], [0.97, 3.71, 36.44], [-1.61, 4.14, 35.63], [3.48, 5.07, 35.26], [0.03, 5.66, 34.17], [1.82, 3.55, 33.83], [5.46, 10.14, 32.96], [0.13, 3.86, 32.09], [2.43, 5.26, 31.74], [-0.99, 5.86, 30.62], [3.56, 3.26, 30.35], [0.96, 3.72, 29.47], [-1.58, 4.16, 28.51], [3.46, 5.05, 28.28], [0.04, 5.69, 27.03], [1.76, 3.44, 26.9], [5.42, 10.1, 25.84], [0.74, 7.34, 39.07], [2.87, 8.79, 38.67], [-0.45, 9.35, 37.73], [4.08, 6.79, 37.36], [1.5, 7.22, 36.44], [-1.08, 7.65, 35.63], [4.01, 8.59, 35.26], [0.55, 9.17, 34.17], [2.34, 7.06, 33.83], [-1.93, 7.8, 32.96], [0.66, 7.37, 32.09], [2.96, 8.77, 31.74], [-0.46, 9.34, 30.65], [4.08, 6.8, 30.31], [1.5, 7.24, 29.39], [-1.05, 7.7, 28.48], [4.03, 8.6, 28.16], [0.66, 9.23, 27.07], [2.41, 7.01, 26.83], [-1.98, 8.03, 25.75], [1.27, 10.86, 39.07], [3.39, 12.31, 38.67], [0.07, 12.86, 37.73], [4.61, 10.3, 37.36], [2.03, 10.73, 36.44], [-0.55, 11.16, 35.63], [4.53, 12.1, 35.26], [1.08, 12.69, 34.17], [2.87, 10.57, 33.83], [-1.4, 11.31, 32.96], [1.19, 10.88, 32.09], [3.49, 12.29, 31.74], [0.05, 12.85, 30.68], [4.62, 10.3, 30.29], [2.04, 10.72, 29.44], [-0.56, 11.12, 28.57], [4.6, 12.11, 28.22], [1.05, 12.69, 27.29], [2.9, 10.72, 26.79], [-1.47, 11.37, 25.82], [1.79, 14.37, 39.07], [-3.99, 9.97, 38.67], [5.88, 4.67, 37.73], [-2.78, 7.96, 37.36], [2.56, 14.24, 36.44], [-0.02, 14.67, 35.63], [-2.85, 9.76, 35.26], [1.61, 16.2, 34.17], [3.4, 14.08, 33.83], [-0.87, 14.82, 32.96], [1.71, 14.39, 32.09], [-3.9, 9.94, 31.74], [5.86, 4.69, 30.68], [-2.76, 7.96, 30.3], [2.55, 14.21, 29.52], [-0.03, 14.68, 28.65], [-2.87, 9.74, 28.19], [1.69, 16.19, 27.35], [3.32, 14.01, 26.92], [-0.91, 14.79, 26.01]], "relaxed_positions_A": [[-1.31, 7.48, 7.01], [-0.41, 9.06, 8.16], [3.95, 11.03, 7.94], [2.65, 6.82, 8.64], [1.41, 8.64, 9.35], [2.8, 10.43, 9.81], [-1.35, 6.27, 10.46], [-0.04, 8.06, 11.01], [3.97, 9.86, 11.69], [0.0, 11.61, 12.23], [1.35, 7.52, 12.82], [2.64, 9.28, 13.41], [1.32, 11.02, 13.97], [0.0, 6.94, 14.59], [3.92, 8.71, 15.18], [0.0, 10.47, 15.77], [1.32, 6.39, 16.39], [2.64, 8.13, 16.94], [1.35, 9.89, 17.53], [2.64, 11.66, 18.12], [-1.32, 7.55, 18.68], [0.0, 9.32, 19.3], [3.9, 11.04, 19.92], [2.74, 6.98, 20.59], [1.32, 8.73, 21.15], [2.66, 10.45, 21.73], [-1.24, 6.39, 22.22], [-0.14, 8.28, 22.82], [3.96, 9.74, 23.49], [-0.93, 5.83, 24.47], [0.45, 7.76, 24.96], [2.97, 8.82, 25.41], [1.33, 13.33, 7.01], [2.22, 14.91, 8.16], [-1.33, 11.03, 7.94], [-2.63, 6.82, 8.64], [-3.87, 8.64, 9.35], [-2.48, 10.43, 9.81], [1.29, 12.12, 10.46], [2.6, 13.91, 11.01], [-1.31, 9.86, 11.69], [2.64, 17.46, 12.23], [3.99, 13.37, 12.82], [-2.64, 9.28, 13.41], [-3.96, 11.02, 13.97], [2.64, 12.8, 14.59], [-1.35, 8.71, 15.18], [2.64, 16.32, 15.77], [3.96, 12.24, 16.39], [-2.64, 8.13, 16.94], [-3.92, 9.89, 17.53], [-2.64, 11.66, 18.12], [1.32, 13.4, 18.68], [2.64, 15.18, 19.3], [-1.39, 11.08, 19.94], [-2.61, 6.9, 20.45], [-3.85, 8.73, 20.94], [-2.75, 10.56, 21.71], [1.37, 12.11, 22.43], [2.75, 13.88, 22.62], [-1.46, 9.99, 23.49], [1.24, 11.1, 25.05], [4.03, 13.46, 24.34], [-4.06, 9.92, 25.53], [1.33, 1.63, 7.01], [2.22, 3.2, 8.16], [6.58, 5.18, 7.94], [0.01, 12.68, 8.64], [-1.23, 14.49, 9.35], [5.43, 4.57, 9.81], [-3.99, 12.12, 10.46], [2.6, 2.21, 11.01], [1.33, 15.71, 11.69], [2.64, 5.75, 12.23], [-1.28, 13.37, 12.82], [0.0, 15.13, 13.41], [3.96, 5.17, 13.97], [-2.64, 12.8, 14.59], [1.28, 14.56, 15.18], [2.64, 4.61, 15.77], [-1.32, 12.24, 16.39], [0.0, 13.99, 16.94], [3.99, 4.04, 17.53], [5.28, 5.8, 18.12], [1.32, 1.7, 18.68], [2.64, 3.47, 19.3], [6.59, 5.27, 19.82], [0.11, 12.74, 20.57], [-1.28, 14.55, 20.96], [5.24, 4.65, 21.51], [-4.05, 12.3, 22.4], [2.66, 2.32, 22.69], [1.57, 15.74, 22.89], [0.28, 0.4, 24.75], [-1.17, 13.26, 24.19], [1.19, 16.09, 24.95], [3.97, 7.48, 7.01], [4.86, 9.06, 8.16], [1.31, 5.18, 7.94], [0.01, 0.97, 8.64], [-1.23, 2.79, 9.35], [0.16, 4.57, 9.81], [3.93, 6.27, 10.46], [5.24, 8.06, 11.01], [1.33, 4.0, 11.69], [5.28, 11.61, 12.23], [6.63, 7.52, 12.82], [0.0, 3.42, 13.41], [-1.32, 5.17, 13.97], [5.28, 6.94, 14.59], [1.28, 2.85, 15.18], [5.28, 10.47, 15.77], [6.6, 6.39, 16.39], [0.0, 2.28, 16.94], [-1.28, 4.04, 17.53], [0.0, 5.8, 18.12], [3.96, 7.55, 18.68], [5.28, 9.32, 19.3], [1.36, 5.27, 19.84], [0.04, 1.13, 20.51], [-1.23, 2.98, 21.04], [0.12, 4.71, 21.62], [4.09, 6.37, 22.39], [5.37, 8.17, 22.72], [1.59, 4.22, 23.27], [2.55, 5.12, 25.52], [6.59, 7.94, 24.65], [0.28, 3.78, 25.07], [7.57, 6.19, 39.13], [1.78, 1.79, 38.72], [6.37, 8.2, 37.79], [-2.29, 11.49, 37.42], [-4.86, 11.92, 36.49], [5.75, 6.5, 35.69], [-2.36, 13.29, 35.31], [-0.53, 2.17, 34.22], [-4.02, 11.76, 33.89], [4.9, 6.65, 33.02], [7.48, 6.22, 32.15], [1.87, 1.77, 31.8], [6.36, 8.22, 30.67], [-2.29, 11.46, 30.37], [-4.87, 11.93, 29.51], [5.72, 6.52, 28.6], [-2.33, 13.27, 28.33], [-0.52, 2.16, 27.23], [-4.0, 11.84, 26.87], [4.91, 6.48, 25.95], [0.18, 3.85, 39.13], [2.3, 5.3, 38.72], [-1.02, 5.86, 37.79], [3.52, 3.3, 37.42], [0.94, 3.73, 36.49], [-1.64, 4.16, 35.69], [3.44, 5.1, 35.31], [-0.01, 5.68, 34.22], [1.78, 3.57, 33.89], [5.42, 10.16, 33.02], [0.1, 3.88, 32.15], [2.4, 5.28, 31.8], [-1.02, 5.88, 30.67], [3.52, 3.3, 30.39], [0.93, 3.74, 29.51], [-1.62, 4.18, 28.55], [3.44, 5.08, 28.29], [0.01, 5.7, 27.05], [1.75, 3.47, 26.93], [5.38, 10.12, 25.88], [0.71, 7.36, 39.13], [2.83, 8.82, 38.72], [-0.49, 9.37, 37.79], [4.05, 6.81, 37.42], [1.47, 7.24, 36.49], [-1.11, 7.67, 35.69], [3.97, 8.61, 35.31], [0.52, 9.19, 34.22], [2.31, 7.08, 33.89], [-1.96, 7.82, 33.02], [0.62, 7.39, 32.15], [2.93, 8.79, 31.8], [-0.49, 9.37, 30.68], [4.04, 6.82, 30.35], [1.47, 7.27, 29.44], [-1.09, 7.71, 28.53], [3.98, 8.64, 28.22], [0.62, 9.29, 27.11], [2.38, 7.05, 26.86], [-2.0, 7.99, 25.84], [1.23, 10.88, 39.13], [3.36, 12.33, 38.72], [0.04, 12.88, 37.79], [4.57, 10.32, 37.42], [2.0, 10.75, 36.49], [-0.59, 11.18, 35.69], [4.5, 12.12, 35.31], [1.05, 12.71, 34.22], [2.84, 10.59, 33.89], [-1.44, 11.33, 33.02], [1.15, 10.9, 32.15], [3.45, 12.31, 31.8], [0.01, 12.87, 30.71], [4.58, 10.32, 30.35], [2.0, 10.75, 29.48], [-0.61, 11.15, 28.6], [4.55, 12.13, 28.27], [1.03, 12.7, 27.31], [2.88, 10.76, 26.81], [-1.5, 11.37, 25.86], [1.76, 14.39, 39.13], [-4.03, 9.99, 38.72], [5.85, 4.69, 37.79], [-2.82, 7.98, 37.42], [2.52, 14.26, 36.49], [-0.06, 14.69, 35.69], [-2.89, 9.78, 35.31], [1.58, 16.22, 34.22], [3.36, 14.1, 33.89], [-0.91, 14.84, 33.02], [1.68, 14.41, 32.15], [-3.94, 9.97, 31.8], [5.83, 4.7, 30.73], [-2.8, 7.98, 30.35], [2.52, 14.24, 29.57], [-0.08, 14.69, 28.67], [-2.91, 9.75, 28.25], [1.64, 16.19, 27.39], [3.24, 14.06, 26.95], [-0.89, 14.84, 26.03]], "largest_force_eV_per_A": 0.021}, "notes_on_the_results": {"warnings": ["The joined cell has rearranged, moving an atom of Cu in CuAlS₂ by 1.8 Å, and another search could end elsewhere.", "The crystals have begun to react or mix, and the values include that. These atoms have lost at least half of their shortest bonds to their own crystal, and are bonded to the other: 2 S of CuAlS₂ (from Cu to Hf), 3 Cu of CuAlS₂ (from S to Si) and 1 Cu of CuAlS₂ (from S to Hf)."]}, "run_times": ["structure search with the learned potential PET-MAD and D3 (228 atoms): 946 s on 16 vCPUs (AMD EPYC).", "r²SCAN+rVV10 potentials and edges of a bulk crystal in our DFT code (8 atoms): 6 s on 16 vCPUs (AMD EPYC).", "HSE06 band edges of a bulk crystal in our DFT code (8 atoms): 15 s on 16 vCPUs (AMD EPYC).", "r²SCAN+rVV10 relaxation of a slab in our DFT code, 7 runs (100 to 228 atoms): 119 to 2,573 s each on 16 vCPUs (AMD EPYC, Intel Xeon).", "r²SCAN+rVV10 single point of a slab in our DFT code, 3 runs (228 atoms): 586 to 881 s each on 60 vCPUs (AMD EPYC, Intel Xeon).", "r²SCAN+rVV10 single point of a slab in our DFT code, 4 runs (100 to 128 atoms): 196 to 340 s each on 16 vCPUs (AMD EPYC, Intel Xeon)."]}